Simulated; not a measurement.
{"formula": "La2Pd3InSi4", "space_group": "P-4m2", "property": "Bader charges", "method": {"name": "r²SCAN, with Bader's analysis of the density", "program": "our DFT code", "known_error": "In our tests on over 100 crystals, our DFT code's and VASP's mean charges of an element differed by 0.01 e in the median, and by about 0.3 e at most, in perchlorates, where our DFT code's match a calculation with all the electrons."}, "notes": ["Sites are numbered by element in the order of the structure's list, and are given only where an element's atoms differ by 0.05 e or more.", "A Bader charge is not an oxidation state: in a salt it's usually smaller, and in an alloy it also counts how the atoms share the space.", "Our own script averages the atoms' charges, and gives any maximum of the density on a bond between two like atoms of a non-metal or metalloid to those atoms.", "Electrons between the atoms, as in an electride, count as an atom's unless the density has a maximum there."], "structure": {"cell": {"a": 4.293, "c": 10.407}, "sites": [["La", "2g", 0, 0.5, 0.2635], ["Pd", "1a", 0, 0, 0], ["Pd", "2g", 0, 0.5, 0.6137], ["In", "1b", 0.5, 0.5, 0], ["Si", "1c", 0.5, 0.5, 0.5], ["Si", "1d", 0, 0, 0.5], ["Si", "2g", 0, 0.5, 0.8484]], "relaxed_in": "r²SCAN", "starting_structure": "a guess, made by putting other elements into a known structure and scaling its cell"}, "values": {"mean_charges_e": {"La": 1.55, "Pd": -1.05, "In": 0.25, "Si": -0.05}, "charges_of_unlike_sites_e": {"Pd1": -0.75, "Pd2": -1.2, "Si1": 0.29, "Si2": 0.3, "Si3": -0.39}, "mean_basin_volumes_Å3": {"La": 21.2, "Pd": 20.7, "In": 19.3, "Si": 17.0}}, "ground_state": {"method": "r²SCAN", "program": "our DFT code", "energy_above_hull_meV_per_atom": 33, "magnetic_order": "none"}, "run_times": {"this_property": ["Our DFT code, r²SCAN single point with Bader charges (10 atoms, 486 k-points): 29 s on 4 vCPUs (AMD EPYC)."]}}